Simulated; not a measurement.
{"property": "local vibrational modes of a defect", "host": "Hf₀.₅Zr₀.₅O₂ in hafnia's polar orthorhombic form, with Hf and Zr in alternate (001) planes", "formula": "HfZrO4", "defect": "Ti on a site of Hf paired with an interstitial H", "symbol": "Ti_Hf–H_i", "charge": "+1", "space_group_of_the_host": "Pc", "series": ["Local modes of an interstitial H paired with another defect, in Hf₀.₅Zr₀.₅O₂ in hafnia's polar orthorhombic form, with Hf and Zr in alternate (001) planes", "Local modes of Ti_Hf–H_i in Hf₀.₅Zr₀.₅O₂ in hafnia's polar orthorhombic form, with Hf and Zr in alternate (001) planes, by charge", "Local modes of Ti_Hf–H_i(+1) across hosts"], "method": "Every value is calculated by DFT, and not measured, in the plane-wave PAW program VASP 6.6.1, and is in the meta-GGA r²SCAN unless it's under another method's name. The cell has 96 sites, on the lattice of r²SCAN in our DFT code, with one mean-value k-point, a cutoff of 500 eV and the PAW files H_GW, Hf_sv_GW, O_GW_new, Ti_sv_GW and Zr_sv_GW. Its charge has a uniform background, and its forces no correction for that. Each run began with a rough one in PBEsol, from neutral atoms, whose mismatch in charge can set off a BRMIX warning there. The form and spin that it starts from were the lowest at this charge in HSE06, in a search of many sites, shapes and spins in our DFT code, on an earlier build, in which this charge is stable for some Fermi levels. That leaves out states whose carrier spreads into the host's bands. Such a search misses a lower form in about 4% of cases. r²SCAN relaxed that start, and moved the light atom (H#1) by ±0.02 Å along three axes. The other force constants began as the perfect supercell's in r²SCAN, with guessed springs for new bonds. Those that a local mode needs were then calculated, by further moves along it, until at least 95% of it lay along calculated moves. That analysis is by our own code. To compare methods, the screened hybrid HSE06 and the GGAs PBEsol and RPBE were each set to relax the defect in that cell, and to move it there along the highest of those modes, up to three (only the highest of a degenerate set), allowing for a small change in their shape. All keep that one lattice. Each method's own would change its values. A stretch's anharmonic levels solve Schrödinger's equation on r²SCAN's curve along that mode alone. That leaves out its coupling to bends, rotation and the neighbours' own motion, which matters most for H between two atoms or in a strong hydrogen bond. There is no dispersion term, spin–orbit coupling, temperature or zero-point expansion of the lattice.", "lab_check": "For modes of H, r²SCAN passed a check against 43 measured lines, mostly stretches, in Si, Ge, III–V and II–VI compounds and oxides. Taking the anharmonic fundamental where one is given, it was 3.3% off on average and 12% at worst, and its changes between defects in one host were 15% off, with the right sign in all 61 that were over 3%. Ten of those stretches have only a harmonic value, which was 5% too high on average. With the same anharmonic shifts, HSE06 was about 4% off (mostly too high), PBEsol 6% (mostly too low) and RPBE 3%. Over both H and heavier atoms, 45 isotope shifts were 4.6% off. Most of the measured lines were read in abstracts, reviews and tables, and no mode in a gap of the host's bands was among them.", "known_error": "In 95 defects in oxides, nitrides and other crystals with wide gaps, a cell of about twice this size changed local modes by 0.5% on average and 2.6% at most, but for one that relaxed otherwise. A 2×2×2 k-mesh changed those of about 120 defects by 0.2% on average and 3% at most. Harder PAW files at 950 eV changed 115 defects' modes by 0.5% on average and 7% at most. Moving every atom changed three defects' by at most 0.2%. A mode near a band's edge can count as local in one cell and not in another, and one can be missed if it's weakly localised, above all in a gap, or if it lies mostly on a displaced neighbour. Under 1,000 cm⁻¹ HSE06's values, which come from its forces, are now and then rough. ", "definitions": "A local mode here lies outside the perfect crystal's phonon bands (over 1% above their top, or in a gap and 2.5% clear of them), and has at least 30% of its kinetic energy on the light atoms and their neighbours. The defect's other atoms may have modes of their own, which are given apart, and only where they were calculated and lie over 2% above the bands. The point group is that of the atoms within about 3 Å of the defect, to 0.05 Å. Modes that it makes degenerate are given as one, at their mean, since the cell's shape and its k-points can split them, and can lower the point group too. Wavenumbers are harmonic unless they're called anharmonic, and are for each element's commonest isotope. Whether a mode shows in infrared absorption or Raman scattering isn't calculated. A light atom's force constants and own wavenumbers are with every other atom held, along its three principal axes, and aren't lines of a spectrum. Its quartiles are those of the wavenumbers among which its kinetic energy along that axis is shared once all atoms move. Inside the host's bands these are rough, since they rest mostly on the perfect crystal's force constants, and are no sharp lines. A small v is a vacancy.", "structure_in_r²SCAN": {"shape": "One H lies between the sites, with 1 O at 0.97 Å. One Ti lies on a 7-fold site of Hf, with 7 O at 1.97 to 2.21 Å and 1 H at 2.34 Å. Those two atoms are 2.34 Å apart.", "point_group": "C1", "atoms_Å": {"H#1": "0.000 0.000 0.000", "O#2": "-0.757 0.510 -0.332", "Ti#3": "0.135 2.317 0.320", "Zr#4": "-0.280 -0.620 -2.396", "O#5": "1.071 -1.508 -1.004"}, "largest_force_left_eV/Å": 0.006}, "electrons_in_r²SCAN": {"net_spin_μB": 0, "least_gap_within_one_spin_at_the_k_point_eV": 3.24, "energies_of_other_net_spins_above_it_unrelaxed_eV": {"2 μB": 3.63}}, "top_of_the_host's_phonon_bands_in_r²SCAN": "784 cm⁻¹, from the force constants of a perfect cell of 144 sites. Those lack the long-range field of the longest longitudinal optical waves, which may lie higher, or in a gap. Without that field a gap among the optical bands can also close, and a mode in it then isn't listed.", "local_modes": [{"r²SCAN_wavenumber_cm⁻¹": 3624, "degeneracy": 1, "lies": "362% above the host's phonon bands", "motion": "It mainly stretches O#2–H#1.", "shares_of_its_kinetic_energy": {"H#1": 0.94, "O#2": 0.06}, "moves_for_a_longest_of_1": {"H#1": "0.77 -0.53 0.35", "O#2": "-0.05 0.03 -0.02"}, "changes_of_bonds_with_those_moves": {"H#1–O#2": 1.06, "H#1–Ti#3": 0.43, "H#1–Zr#4": 0.3}, "isotopes_in_r²SCAN": [{"change": "D in place of H at H#1", "wavenumber_cm⁻¹": 2635, "shift_cm⁻¹": -989.1, "ratio_of_H's_to_D's": 1.375}, {"change": "¹⁸O in place of ¹⁶O at O#2", "wavenumber_cm⁻¹": 3612, "shift_cm⁻¹": -11.3}], "anharmonic_in_r²SCAN": {"fundamental_cm⁻¹": 3453, "change_from_the_harmonic_%": -4.7, "first_overtone_cm⁻¹": 6728, "fundamental_with_D_cm⁻¹": 2545, "ratio_of_H's_to_D's": 1.357, "change_in_O#2–H#1_in_Å_and_energy_in_eV": ["-0.252 2.917", "-0.126 0.500", "0.000 0.000", "0.126 0.274", "0.252 0.841", "0.378 1.471", "0.504 2.063"]}, "by_method_cm⁻¹": {"r²SCAN": 3624, "HSE06": 3694, "PBEsol": 3437, "RPBE": 3537}, "methods'_range_as_%_of_their_mean": 7.2}, {"r²SCAN_wavenumber_cm⁻¹": 927, "degeneracy": 1, "lies": "18% above the host's phonon bands", "motion": "H#1 moves across its bond to O#2: a bend, or wag.", "shares_of_its_kinetic_energy": {"H#1": 0.91, "O#2": 0.04}, "moves_for_a_longest_of_1": {"H#1": "-0.34 -0.82 -0.46", "O#2": "0.02 0.04 0.02"}, "changes_of_bonds_with_those_moves": {"H#1–Ti#3": 0.91, "H#1–Zr#4": -0.69}, "isotopes_in_r²SCAN": [{"change": "D in place of H at H#1", "no_value": "It then mixes with other modes, or no longer counts as local."}, {"change": "¹⁸O in place of ¹⁶O at O#2", "wavenumber_cm⁻¹": 926, "shift_cm⁻¹": -1.8}], "by_method_cm⁻¹": {"r²SCAN": 927, "HSE06": 954, "PBEsol": 887, "RPBE": 898}, "methods'_range_as_%_of_their_mean": 7.3}], "light_atoms_in_r²SCAN": [{"atom": "H#1", "neighbours_Å": {"O#2": 0.971, "Ti#3": 2.343, "Zr#4": 2.49}, "nearest_N_O_or_F_that_it_faces": "O#5, at 2.10 Å from it and 2.80 Å from O#2, with an angle of 128° at the H", "principal_axes": [{"axis": "-0.77 0.53 -0.35", "force_constant_eV/Å²": 46.0, "own_wavenumber_cm⁻¹": 3522, "quartiles_cm⁻¹": [3620, 3620, 3620]}, {"axis": "0.33 0.81 0.48", "force_constant_eV/Å²": 2.99, "own_wavenumber_cm⁻¹": 898, "quartiles_cm⁻¹": [930, 930, 930]}, {"axis": "0.54 0.25 -0.80", "force_constant_eV/Å²": 2.06, "own_wavenumber_cm⁻¹": 746, "quartiles_cm⁻¹": [780, 790, 790]}], "harmonic_zero_point_energy_saved_by_D_meV": 91}], "bonds_by_method_Å": {"H#1–O#2": {"r²SCAN": 0.971, "HSE06": 0.968, "PBEsol": 0.988, "RPBE": 0.977}, "H#1···O#5": {"r²SCAN": 2.104, "HSE06": 2.105, "PBEsol": 2.075, "RPBE": 2.082}}, "host_crystal": {"primitive_cell_Å": ["0.0000 5.0511 0.0000", "-0.0077 0.0000 5.0781", "5.2654 0.0000 -0.0080"], "supercell_matrices": {"96 sites": [[0, 0, 2], [1, 2, 0], [-2, 0, 1]]}}, "run_times": ["r²SCAN relaxation, force constants and local modes, in VASP, in the small cell (97 atoms): 11,576 s on 16 vCPUs (AMD EPYC).", "HSE06 relaxation and displacements, in VASP, in the small cell (97 atoms): 5,621 s on 32 vCPUs (AMD EPYC).", "PBEsol relaxation and displacements, in VASP, in the small cell (97 atoms): 596 s on 16 vCPUs (AMD EPYC).", "RPBE relaxation and displacements, in VASP, in the small cell (97 atoms): 2,274 s on 16 vCPUs (AMD EPYC).", "r²SCAN single point at another spin, in VASP, in the small cell (97 atoms): 626 s on 16 vCPUs (AMD EPYC)."]}